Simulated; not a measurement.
{"material": "amorphous Si₆₉Al₁₈Sc₁₃ oxynitride with 34% N", "family": "silicate, aluminate and oxynitride glasses", "design": {"Al": 18, "Mg": 0, "Sr": 0, "La": 0, "Y": 0, "Sc": 13, "Ta": 0, "Ti": 0, "nitrogen": 34}, "nominal_atomic_percent": {"Si": 26.78, "Al": 6.99, "Sc": 5.04, "O": 40.39, "N": 20.81}, "method": "One small cell of this glass, which a learned potential quenched from the melt. r²SCAN in the DFT code relaxed the atoms without spin, in a cell whose volume the potential had set, and HSE06 was run on the result. A gap lies between a cell's highest filled and lowest empty levels at Γ, so tail and defect states count. The formation energy is from the elements' crystals and O₂ and N₂ molecules, with no correction. The quench is many orders of magnitude faster than any real melt's, and the glass has no hydrogen or pores, so a deposited film may be denser or lighter. This composition may crystallise, unmix or lose nitrogen when it is really melted.", "check_against_measurements": "None of these values has been checked against measurements.", "atoms_in_the_cell": {"Al": 6, "N": 16, "O": 31, "Sc": 4, "Si": 20}, "shows_crystalline_order": false, "formation_energy_ev_per_atom": -2.336, "r2scan_gap_ev": 3.61, "hse06_gap_ev": 4.835, "relaxation": {"converged": true, "steps": 9, "energy_change_ev": -0.157, "largest_force_left_ev_per_angstrom": 0.019}, "structure_from_the_learned_potential": {"cubic_cell_side_angstrom": 9.833, "positions_angstrom": {"Al": [[7.532, 4.264, 5.968], [3.802, 8.254, 5.533], [1.454, 9.283, 6.333], [9.801, 2.138, 5.597], [5.599, 8.411, 3.43], [5.415, 5.005, 1.237]], "N": [[8.309, 1.087, 3.82], [4.808, 8.904, 6.886], [0.621, 3.494, 4.594], [2.43, 0.219, 7.713], [3.964, 8.365, 9.526], [0.366, 9.647, 2.146], [7.845, 4.721, 7.741], [0.652, 5.46, 6.812], [2.937, 2.748, 8.948], [1.025, 5.628, 3.003], [6.002, 6.259, 9.744], [8.866, 6.677, 8.876], [1.28, 2.628, 6.832], [2.943, 4.967, 5.786], [5.213, 0.419, 3.999], [8.394, 5.444, 4.577]], "O": [[8.749, 3.631, 2.593], [5.285, 3.54, 0.3], [9.667, 8.214, 4.161], [7.052, 7.649, 4.119], [0.033, 8.455, 7.11], [2.849, 9.674, 4.97], [3.905, 4.929, 2.414], [8.467, 6.699, 2.087], [5.928, 4.049, 5.367], [1.964, 3.711, 1.349], [4.468, 7.299, 4.27], [9.052, 9.448, 9.471], [6.531, 8.752, 8.944], [0.476, 0.492, 5.198], [2.291, 7.621, 6.173], [5.734, 8.37, 1.726], [1.245, 8.002, 9.492], [0.714, 1.711, 0.151], [2.848, 6.218, 8.322], [6.845, 7.03, 7.104], [6.327, 2.547, 2.737], [4.842, 1.051, 8.751], [7.432, 9.384, 6.351], [8.162, 2.576, 6.08], [6.231, 5.449, 2.766], [3.888, 1.919, 6.296], [8.186, 1.49, 1.161], [3.753, 2.375, 3.743], [0.435, 4.229, 9.215], [4.283, 1.427, 1.365], [2.464, 6.494, 1.12]], "Sc": [[4.583, 5.064, 4.42], [6.893, 1.198, 5.344], [0.414, 7.467, 2.161], [8.566, 7.444, 5.675]], "Si": [[3.968, 9.561, 8.256], [6.384, 8.607, 7.324], [9.65, 8.175, 8.711], [9.61, 9.81, 3.719], [7.515, 6.267, 3.294], [1.479, 4.069, 5.921], [2.691, 7.269, 9.547], [7.226, 6.125, 8.522], [5.582, 7.923, 0.198], [4.385, 2.27, 9.764], [9.457, 5.16, 8.17], [9.542, 0.638, 0.809], [1.472, 3.103, 9.773], [2.636, 1.9, 7.467], [7.945, 2.213, 2.58], [3.805, 1.158, 4.866], [2.245, 6.11, 6.812], [9.656, 4.578, 3.627], [2.311, 5.116, 2.057], [4.949, 1.699, 2.788]]}}, "structure_relaxed_by_dft": {"cubic_cell_side_angstrom": 9.833, "positions_angstrom": {"Al": [[7.511, 4.26, 5.965], [3.793, 8.313, 5.509], [1.435, 9.301, 6.361], [9.811, 2.155, 5.629], [5.635, 8.424, 3.44], [5.429, 4.99, 1.231]], "N": [[8.263, 1.028, 3.779], [4.805, 8.918, 6.889], [0.641, 3.478, 4.585], [2.422, 0.238, 7.73], [3.967, 8.364, 9.521], [0.339, 9.65, 2.159], [7.856, 4.714, 7.731], [0.611, 5.485, 6.768], [2.953, 2.752, 8.961], [1.024, 5.61, 2.958], [6.002, 6.258, 9.753], [8.852, 6.666, 8.891], [1.28, 2.663, 6.852], [2.923, 5.004, 5.768], [5.22, 0.419, 4.028], [8.417, 5.429, 4.544]], "O": [[8.741, 3.602, 2.601], [5.32, 3.522, 0.299], [9.678, 8.183, 4.192], [7.065, 7.614, 4.134], [0.052, 8.421, 7.148], [2.828, 9.744, 4.984], [3.914, 4.915, 2.403], [8.463, 6.721, 2.064], [5.905, 4.166, 5.376], [1.967, 3.683, 1.355], [4.472, 7.344, 4.269], [9.049, 9.446, 9.477], [6.524, 8.742, 8.942], [0.417, 0.487, 5.23], [2.285, 7.66, 6.14], [5.75, 8.377, 1.73], [1.223, 7.984, 9.57], [0.707, 1.717, 0.143], [2.788, 6.261, 8.289], [6.834, 7.005, 7.105], [6.326, 2.545, 2.757], [4.847, 1.05, 8.77], [7.442, 9.345, 6.358], [8.135, 2.576, 6.016], [6.236, 5.457, 2.756], [3.888, 1.959, 6.317], [8.169, 1.486, 1.142], [3.789, 2.393, 3.777], [0.473, 4.258, 9.198], [4.279, 1.425, 1.387], [2.522, 6.445, 1.079]], "Sc": [[4.567, 5.098, 4.406], [6.949, 1.137, 5.319], [0.399, 7.443, 2.123], [8.64, 7.331, 5.682]], "Si": [[3.963, 9.571, 8.265], [6.382, 8.581, 7.323], [9.65, 8.156, 8.748], [9.591, 9.781, 3.732], [7.529, 6.261, 3.283], [1.482, 4.09, 5.908], [2.685, 7.273, 9.54], [7.214, 6.102, 8.521], [5.589, 7.922, 0.203], [4.39, 2.263, 9.787], [9.462, 5.169, 8.164], [9.536, 0.646, 0.81], [1.475, 3.109, 9.766], [2.635, 1.923, 7.484], [7.928, 2.195, 2.562], [3.834, 1.187, 4.902], [2.207, 6.146, 6.78], [9.674, 4.555, 3.608], [2.322, 5.097, 2.028], [4.949, 1.693, 2.81]]}}, "run_times": ["a learned potential's quench at 7 K/ps in LAMMPS, 4 melts to a run, 4 runs (397 to 402 atoms): 3,249 to 3,276 s each on 4 vCPUs (Intel Xeon).", "a learned potential's quench of 6 small cells in LAMMPS (80 atoms): 176 s on 4 vCPUs (AMD EPYC).", "r²SCAN relaxation, 6 runs (77 to 80 atoms): 17 to 61 s each on 16 vCPUs (AMD EPYC, Intel Xeon).", "r²SCAN single point, 6 runs (77 to 80 atoms): 6 to 10 s each on 16 vCPUs (AMD EPYC, Intel Xeon).", "HSE06 single point, 6 runs (77 to 80 atoms): 11 to 26 s each on 16 vCPUs (AMD EPYC, Intel Xeon)."]}